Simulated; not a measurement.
{"property": "ideal tensile strength", "host": "AlAs", "host_structure": "zinc-blende", "load": "tension along [2 2 1]", "series": ["Ideal strengths of zinc-blende AlAs", "The ideal strength of zinc-blende crystals in tension along [2 2 1]"], "definition": "The crystal is stretched along [2 2 1], which is z, with its atoms and the other five stresses relaxed. The x axis is along [1 -1 0]. The ideal strength is the first peak of the true stress against the engineering strain, along a path that keeps the cell's periodicity and the symmetry that the load leaves. It is an upper bound for a crystal with no defects, and real ones usually fail far below it.", "method": "r²SCAN, PBEsol and RPBE each relaxed the crystal and followed its own path, in VASP 6.6.1 (a patched build), in a cell of 2 atoms with 5,832 k-points and Gaussian smearing of 0.1 eV. All values are from plane waves to 600 eV and the PAW datasets Al and As_d. Stresses were corrected for the basis's Pulay stress. An optimiser of ours relaxed whatever the load's symmetry leaves free, until what was left should change the stress by about 1% or 0.02 GPa, though a point, even the peak, can be some 6% high where the crystal is about to give way. The highest point was then nudged, within that symmetry, and relaxed again more tightly. A fall of under 2% or 0.03 GPa isn't counted as a peak. The peak is the highest calculated point, so its strain can be off by half a step, and its stress can be about 2% low. HSE06 is a single point at r²SCAN's peak, on 125 k-points. Its stress is the slope of its energy along that path, with r²SCAN's change to the finer mesh added, so it only estimates its own peak. The runs had no spin, and at the highest stress a start from parallel moments found no lower state. r²SCAN's path was tested near its highest stress, and further back if it was unstable there. The test took the phonons by finite displacements (Phonopy), at the 16 wavevectors of a supercell of 32 atoms with 64 k-points, and long waves in every direction from the elastic constants under that stress. It misses instabilities at other wavevectors, and any that has healed by that strain. Wavevectors are in the conventional cell's reciprocal vectors. Gaps are those on the k-mesh. There is no spin–orbit coupling, zero-point motion or temperature.", "known_errors": "On the cases calculated so far, the main method missed its check against published measurements, most of them taken from abstracts or at second hand: the limit in tension should be at least the strength of the best whiskers, nanowires and sheets, and was 2.4 times that at the median of 31 axes. But it was over 10% below in 5, mostly fcc metals along [1 1 0], whose measurements are themselves doubtful. Over all, the order was right in 84% of the pairs whose measurements differ by over 30%. In a sample of cases, a finer k-mesh with less smearing moved most peaks by under 1%, but several metals' by up to 7%. Where a curve pauses, the mesh can also decide whether that pause counts as the first peak, and so change the value severalfold. Single points in a second code, our DFT code, on the same structures gave most peak stresses within 2%, and all over 1 GPa within 6%. Where PBEsol's peak was estimated in the same way as HSE06's, as a test, it missed that functional's own by 1% at the median, but by over 10% in a few cases.", "peak_stress_GPa": {"r2SCAN": 15.2, "PBEsol": 14.2, "RPBE": 12.4, "HSE06": 15.2}, "agreement": "The methods span 2.8 GPa, or 20% of their mean size.", "strain_at_the_peak_percent": {"r2SCAN": 20.0, "PBEsol": 20.0, "RPBE": 19.0}, "how_the_path_ends": {"r2SCAN, PBEsol and RPBE": "The stress passes through a smooth peak."}, "earlier_instability": "In r²SCAN no tested phonon or long wave is clearly unstable at a strain of 17.5%, where the stress is 98% of its highest.", "peak_stress_over_modulus_under_this_load_r2SCAN": 0.118, "unstrained_crystal": {"space_group": "F-43m (216)", "conventional_cell_to_which_the_indices_refer": {"r2SCAN": {"a_ang": 5.675}, "PBEsol": {"a_ang": 5.675}, "RPBE": {"a_ang": 5.769}}, "modulus_under_this_load_from_the_elastic_constants_r2SCAN_GPa": 129, "the_same_from_a_parabola_through_the_path's_first_three_points_r2SCAN_GPa": 129, "structure_r2SCAN": {"cell_ang": [[-2.006, -2.006, 2.838], [2.006, -2.006, 2.838], [0.0, 1.338, 3.783]], "atoms_ang": ["Al 0.000 0.000 0.000", "As 0.000 -0.669 2.365"]}}, "path_r2SCAN": {"columns": ["strain_percent", "stress_GPa", "energy_meV_per_atom", "volume_change_percent", "strain_along_x_percent", "strain_along_y_percent", "the_Al–As_bond_that_stretches_most_ang", "gap_eV"], "rows": ["0.0 | 0.0 | 0.0 | 0.0 | 0.0 | 0.0 | 2.457 | 1.81", "1.0 | 1.27 | 0.9 | 0.6 | -0.1 | -0.4 | 2.469 | 1.75", "2.5 | 3.12 | 5.6 | 1.4 | -0.2 | -0.9 | 2.488 | 1.65", "5.0 | 5.98 | 21.7 | 2.8 | -0.3 | -1.8 | 2.522 | 1.44", "7.5 | 8.52 | 47.0 | 4.2 | -0.4 | -2.7 | 2.56 | 1.21", "10.0 | 10.7 | 80.2 | 5.6 | -0.4 | -3.7 | 2.602 | 0.99", "12.5 | 12.5 | 119.8 | 6.9 | -0.4 | -4.6 | 2.649 | 0.8", "15.0 | 13.9 | 164.5 | 8.2 | -0.4 | -5.6 | 2.701 | 0.64", "17.5 | 14.8 | 212.6 | 9.4 | -0.4 | -6.5 | 2.76 | 0.52", "20.0 | 15.2 | 262.4 | 10.9 | -0.3 | -7.3 | 2.838 | 0.46", "22.5 | 14.7 | 311.7 | 12.6 | -0.3 | -7.9 | 2.937 | 0.47"]}, "tests_of_stability_r2SCAN": {"columns": ["strain_percent", "lowest_phonon", "stiffness_of_the_softest_long_wave_GPa"], "rows": ["17.5 | 2.49 THz at q = (0, 0.5, -0.5) | 9.5"]}, "path_PBEsol_strain_percent_and_stress_GPa": "0.0 0.01; 1.0 1.15; 2.5 2.8; 5.0 5.38; 7.5 7.7; 10.0 9.71; 12.5 11.4; 15.0 12.7; 17.5 13.7; 20.0 14.2; 22.5 13.9", "path_RPBE_strain_percent_and_stress_GPa": "0.0 0.0; 1.0 1.1; 2.5 2.69; 5.0 5.15; 7.5 7.31; 10.0 9.14; 12.5 10.6; 15.0 11.7; 17.5 12.3; 19.0 12.4; 20.0 12.3; 21.2 12.0; 22.5 11.5", "at_the_highest_stress_r2SCAN": {"space_group": "Cm (8)", "stresses_xx_yy_zz_yz_xz_xy_GPa_tension_positive": [-0.01, 0.01, 15.2, 0.02, 0.0, 0.0], "bonds_in_the_cell_with_their_lengths_unstrained_and_here_ang": ["1 Al–As: 2.46 to 2.84", "1 Al–As: 2.46 to 2.56", "2 Al–As: 2.46 to 2.45"], "structure": {"cell_ang": [[-2.0, -1.861, 3.252], [2.0, -1.861, 3.252], [0.0, 1.241, 4.642]], "atoms_ang": ["Al 0.000 -0.049 -0.002", "As 0.000 -0.571 2.788"]}}, "gaps_there_on_HSE06's_mesh_eV": {"HSE06": 0.95, "r2SCAN": 0.74}, "run_times": ["r²SCAN relaxation of the crystal, in VASP (2 atoms): 198 s on 16 vCPUs (AMD EPYC).", "r²SCAN relaxations along the path, in VASP, 3 runs (2 atoms): 916 to 1,601 s each on 16 vCPUs (AMD EPYC, Intel Xeon).", "r²SCAN single point at the peak, and a trial of moments, in VASP (2 atoms): 1,305 s on 16 vCPUs (AMD EPYC).", "HSE06 single point at the peak, in VASP (2 atoms): 160 s on 32 vCPUs (AMD EPYC).", "r²SCAN single point at the peak, in VASP (2 atoms): 21 s on 16 vCPUs (Intel Xeon).", "r²SCAN phonons and stiffness of the unstrained crystal, in VASP (32 atoms): 2,181 s on 32 vCPUs (AMD EPYC).", "r²SCAN phonons and stiffness of the strained crystal, in VASP (32 atoms): 7,005 s on 32 vCPUs (AMD EPYC).", "PBEsol relaxation of the crystal, in VASP (2 atoms): 16 s on 16 vCPUs (AMD EPYC).", "PBEsol relaxations along the path, in VASP, 2 runs (2 atoms): 370 to 1,521 s each on 16 vCPUs (AMD EPYC).", "RPBE relaxation of the crystal, in VASP (2 atoms): 34 s on 16 vCPUs (AMD EPYC).", "RPBE relaxations along the path, in VASP, 2 runs (2 atoms): 552 to 1,334 s each on 16 vCPUs (AMD EPYC, Intel Xeon)."]}